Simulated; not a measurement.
{"formula": "Ba3SiO", "space_group": "Imma", "property": "surface energy and band edges", "of": {"face": "(0 1 1)", "termination": "half a plane of O, with Ba at 1.06 Å beneath it as cut"}, "method": {"name": "r²SCAN+rVV10 on a slab", "program": "dft"}, "notes": ["The cut leaves half of one plane on each side, and a face that ends in a whole plane can have very different values.", "The cut breaks 6.1 Ba–O (2.70 to 2.74 Å) and 4.1 Ba–Si (3.26 Å) bonds per nm², besides 8.1 Ba–Si (4.13 Å) contacts, for the two new faces together.", "The slab is bare and stoichiometric. A learned potential (PET-OMat) chose its cut and starting positions, from which r²SCAN+rVV10 relaxed it, with its middle held."], "caution": "Some of these results are doubtful; see the notes after them.", "values": {"surface_energy_J_per_m2": null, "ionisation_energy_eV": null, "electron_affinity_eV": null}, "structure": {"cell": {"a": 7.521, "b": 10.699, "c": 7.541}, "sites": [["Ba", "4e", 0, 0.25, 0.0781], ["Ba", "8g", 0.25, 0.5404, 0.25], ["Si", "4e", 0, 0.25, 0.5104], ["O", "4a", 0, 0, 0]], "relaxed_in": "r²SCAN+rVV10", "starting_structure": "a guess, made by putting other elements into another crystal's structure, and relaxing or resizing it with learned potentials", "slab": {"atoms": 80, "thickness_A": 24.7, "surface_cell": {"a": 7.55, "b": 13.04, "gamma": 89.8}}}, "ground_state": {"method": "r²SCAN+rVV10", "program": "dft", "energy_above_hull_meV_per_atom": 0, "magnetic_order": "none"}, "notes_on_the_results": {"notes": ["More than 3.5 Å below the face, neighbouring atoms move 0.5 Å against each other as the slab relaxes, so it may no longer be a piece of this crystal. So its figures are unreliable, and none is given as a value.", "The remaining notes are on the crystal's structure and ground state.", "In r²SCAN+rVV10, a gap as narrow as this crystal's is often half the real one, or less."], "on_the_method": {"known_error": "None applies, since it gives no value."}}, "run_times": {"this_property": ["The learned potential PET-OMat, first guess at the structure, which DFT may not use (10 atoms): 13 s on 4 vCPUs (AMD EPYC).", "The learned potential PET-OMat, screening and relaxations of candidate slabs, 3 runs (at most 128 atoms): from 84 s (1 face) to 3.5 min (12 faces) on 16 vCPUs, summing to 7.0 min.", "r²SCAN+rVV10 relaxation in a fixed cell, 12 runs (cell with vacuum): from 27 s (30 atoms, 9 k-points, 6 steps) to 2.3 min (80 atoms, 6 k-points, 7 steps) on 16 vCPUs, summing to 15 min.", "r²SCAN+rVV10 single point, 19 runs: from 10 s (30 atoms, 6 k-points, cell with vacuum) to 3.6 min (60 atoms, 40 k-points, cell with vacuum) on 16 vCPUs, summing to 17 min.", "r²SCAN+rVV10 single point, 2 runs (10 atoms): 23 s (96 k-points) and 24 s (108 k-points) on 4 vCPUs (Intel Xeon).", "r²SCAN+rVV10 single point with band energies, 2 runs (12 k-points, bands at 17 k-points, cell with vacuum): 1.7 min (50 atoms) and 5.3 min (80 atoms) on 16 vCPUs (Intel Xeon).", "r²SCAN+rVV10 single point with band energies, 2 runs (10 atoms, bands at 1 k-point): 11 s (48 k-points) and 12 s (4×4×4 k-mesh) on 4 vCPUs (Intel Xeon).", "HSE06 single point (10 atoms, 48 k-points): 18 s on 16 vCPUs (AMD EPYC).", "HSE06 single point with band energies, 2 runs (10 atoms, 48 k-points, bands at 4 k-points): 22 to 24 s each on 16 vCPUs (AMD EPYC).", "HSE06 single point, 3 runs (30 atoms, cell with vacuum): from 40 s (9 k-points) to 83 s (6 k-points) on 16 vCPUs, summing to 2.9 min.", "Together these used 13 vCPU-hours.", "These runs were for 5 cuts of its faces together."]}}